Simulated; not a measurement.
{"property": "how strain changes a point defect's energies", "host": "monoclinic HfO2", "formula": "HfO2", "defect": "C on a site of O paired with Sr on a site of Hf", "symbol": "C_O–Sr_Hf", "method": "Plane-wave PAW DFT, in a supercell of 144 sites with one k-point away from Γ, Gaussian smearing of 0.01 eV and no symmetry, at 0 K and without vibrations, dispersion or spin–orbit coupling. Each charge starts from its own lowest site, structure and spin, which a search of many sites, rebonded shapes and random moves had found in r²SCAN and HSE06, without strain and with an older build. HSE06 relaxed the atoms to 0.005 eV/Å without strain, and to 0.01 at each strain of the series. DD-r²SCAN and r²SCAN each moved the atoms again, without strain. Each method has its own lattice and elastic constants, and its cutoff's middle is 510 eV in HSE06, 570 eV in DD-r²SCAN and 570 eV in r²SCAN. DD-r²SCAN is a dielectric-dependent global hybrid on r²SCAN, whose 22.0% of exact exchange is the inverse of r²SCAN's optical permittivity. Each relaxed cell was searched for lower electronic states, with an open shell's net spin held. A strained one starts from the unstrained structure and magnetic order, so another form may come lower under strain. Dipoles come from the stress less the perfect supercell's, averaged over the defect's own symmetry. Charged formation energies have Kumagai and Oba's correction, with r²SCAN's static permittivity and its slope in the strain. Their dipoles take the band edge's own slope, in place of the program's estimated offset.", "known_error": "Against measurements, and as a share of their mean size, HSE06 missed the volumes of 12 dopants in Si, Ge, GaAs and diamond by 20% on average, the pressure shifts of 16 levels in Si, Ge, GaAs and InP by 19%, and the traceless dipoles of 6 defects in Si and diamond by 26%, with every clear sign right. Most of those levels' shifts are largely the band's own. No other host was checked, and so no oxide or nitride.", "definitions": "Strain and stress are positive in tension. The conventional cell's a lies along x and its b in the plane of x and y, and tensors are listed as xx, yy, zz, yz, xz and xy. The elastic dipole is minus the formation energy's slope in the strain, with the atoms' chemical potentials fixed. The relaxation volume is that energy's slope in the pressure, where 1 Å³ is 6.24 meV/GPa. It's the crystal's change of volume at a fixed number of sites. An atom's listed neighbours are only its nearest, and may leave out bonds that are over about a tenth longer. A charged defect's values depend on where its electrons go, and have the Fermi level tied to the valence band's top unless they name the conduction band. Where a strain splits either edge, dipoles and slopes take its mean, while the series takes the highest valence state and the lowest conduction one. Under biaxial strain the crystal is a film on the named plane with a free face, and under uniaxial stress a bar along the named direction with free sides, both by linear elasticity. The values hold only for the printed form and its copies under the host's symmetry. Any form on an unlike site or along an unlike bond wasn't strained, though it can lie close in energy and have slopes of the other sign.", "notes": ["At the charge -3: In the search this pair lay above its separated parts at every Fermi level, so it isn't bound, and would last only while they can't move.", "By the search it can also take the charge -4, +1, +2 and +4, at which it wasn't strained.", "All the methods share a supercell and k-point that needn't have the host's symmetry. Where an unpaired electron has nearly equal orbitals to choose from, that can pick one or turn the dipole."], "host_crystal": {"space_group": "P2_1/c", "a_b_c_Å": {"HSE06": [5.127, 5.174, 5.302], "DD-r²SCAN": [5.102, 5.164, 5.274], "r²SCAN": [5.113, 5.182, 5.295]}, "β_in_HSE06_degrees": 99.6, "volume_per_atom_Å3": {"HSE06": 11.56, "DD-r²SCAN": 11.42, "r²SCAN": 11.53}, "bulk_modulus_GPa": {"HSE06": 209, "DD-r²SCAN": 202, "r²SCAN": 195}, "elastic_constants_in_HSE06_GPa": {"C11": 358, "C12": 180, "C13": 107, "C15": 45, "C22": 421, "C23": 174, "C25": -9, "C33": 305, "C35": 2, "C44": 97, "C46": -11, "C55": 101, "C66": 141}, "band_gap_eV": {"HSE06": 5.72, "DD-r²SCAN": 6.59, "r²SCAN": 4.59}, "gap_under_pressure_meV_per_GPa": {"HSE06": 0.4, "DD-r²SCAN": 7.8, "r²SCAN": 5.4}, "dipole_to_add_per_unit_charge_for_the_conduction_band_in_HSE06_eV": [0.9, 1.7, -2.1, 0.0, -2.7, 0.0]}, "states": [{"charge": -1, "net_spin_μB": 1, "structure_in_HSE06": {"point_group_within_0.04_Å": "1", "in_words": "One Sr has 6 O at 2.27 to 2.49 Å and 1 C at 2.86 Å, and lies on a site of Hf, which in the perfect crystal has 7 neighbours at a mean 2.15 Å. One C has 1 O at 1.46 Å and 2 Hf at 2.15 to 2.25 Å, and lies 0.87 Å from a site of O, which in the perfect crystal has 3 neighbours at a mean 2.08 Å. The host's other largest moves are O by 0.57 Å. The largest moments, in μB, are 0.57 on C.", "nearest_atoms_Å": ["Sr -0.34 0.34 -1.35", "C 0.35 -0.36 1.33", "O 0.19 -0.88 2.68", "Hf -1.00 -2.01 1.16", "Hf 2.23 0.79 0.85", "O 1.62 1.40 -0.97", "O 0.86 -1.43 -2.15", "O -1.12 1.88 -2.95", "O -1.61 1.97 -0.13", "O -2.11 -0.98 -0.32", "O -1.57 -0.86 -3.15"]}, "Bader_charges_and_volumes_in_HSE06": "Sr +1.58 e and 14.5 Å³; C -0.57 e and 13.5 Å³; the perfect host's Hf +2.77 e and 9.8 Å³; the perfect host's O -1.39 e and 12.5 Å³", "elastic_dipole_eV": {"HSE06": [31.1, 23.0, 13.4, 3.7, 1.8, 1.9], "DD-r²SCAN": [32.6, 24.1, 14.9, 3.9, 1.8, 1.9], "r²SCAN": [31.4, 23.3, 14.4, 3.7, 1.8, 1.8]}, "relaxation_volume_Å3": {"HSE06": 16.5, "DD-r²SCAN": 17.8, "r²SCAN": 17.8}, "relaxation_volume_with_the_Fermi_level_at_the_conduction_band_Å3": {"HSE06": 16.4, "DD-r²SCAN": 16.5, "r²SCAN": 16.9}, "slopes_of_the_formation_energy": {"meV_per_%_of_biaxial_strain": {"(0 0 1)": {"HSE06": -411, "DD-r²SCAN": -419, "r²SCAN": -404}}, "meV_per_%_of_strain_under_uniaxial_stress": {"[1 0 0]": {"HSE06": -197, "DD-r²SCAN": -209, "r²SCAN": -200}}}}, {"charge": -2, "net_spin_μB": 0, "structure_in_HSE06": {"point_group_within_0.1_Å": "1", "in_words": "One Sr has 4 O at 2.27 to 2.47 Å, 2 O at 2.63 to 2.68 Å, 1 C at 2.68 Å and 1 Hf at 3.24 Å, and lies 0.42 Å from a site of Hf, which in the perfect crystal has 7 neighbours at a mean 2.15 Å. One C lies between the sites, with 1 O at 1.57 Å and 2 Hf at 2.08 to 2.10 Å. A site of O, which in the perfect crystal has 3 neighbours at a mean 2.08 Å, is empty, with 1 Sr at 1.66 Å and 2 Hf at 2.29 to 2.36 Å from its middle. The host's other largest moves are Hf by 0.31 Å.", "nearest_atoms_Å": ["Sr 1.30 0.54 0.28", "C -1.20 -0.27 -0.25", "O -2.44 -0.64 -1.13", "Hf -1.27 -2.00 0.90", "Hf -0.78 0.42 -2.20", "O 0.41 2.51 0.98", "O 2.43 -0.82 1.80", "O 0.86 1.44 -1.89", "O 2.84 -0.89 -1.01", "O 2.81 1.89 1.97", "O 3.29 1.95 -0.84"]}, "Bader_charges_and_volumes_in_HSE06": "Sr +1.59 e and 15.1 Å³; C -1.10 e and 13.5 Å³", "elastic_dipole_eV": {"HSE06": [25.2, 28.5, 22.5, -3.4, 0.8, -4.6], "DD-r²SCAN": [23.5, 30.3, 20.4, -3.8, 0.4, -4.4], "r²SCAN": [23.4, 29.2, 20.2, -3.4, 0.7, -4.4]}, "relaxation_volume_Å3": {"HSE06": 18.6, "DD-r²SCAN": 17.6, "r²SCAN": 18.0}, "relaxation_volume_with_the_Fermi_level_at_the_conduction_band_Å3": {"HSE06": 18.5, "DD-r²SCAN": 15.1, "r²SCAN": 16.3}, "slopes_of_the_formation_energy": {"meV_per_%_of_biaxial_strain": {"(0 0 1)": {"HSE06": -327, "DD-r²SCAN": -342, "r²SCAN": -331}}, "meV_per_%_of_strain_under_uniaxial_stress": {"[1 0 0]": {"HSE06": -110, "DD-r²SCAN": -97, "r²SCAN": -97}}}}, {"charge": -3, "net_spin_μB": 1, "structure_in_HSE06": {"point_group_within_0.04_Å": "1", "in_words": "One C has 3 Hf at 2.13 to 2.18 Å and 1 Sr at 2.45 Å, and lies 0.21 Å from a site of O, which in the perfect crystal has 4 neighbours at a mean 2.20 Å. One Sr has 6 O at 2.28 to 2.46 Å and 1 C at 2.45 Å, and lies on a site of Hf, which in the perfect crystal has 7 neighbours at a mean 2.15 Å. The largest moments, in μB, are 0.57 on C.", "nearest_atoms_Å": ["C 0.64 -0.59 0.85", "Sr -0.63 0.60 -0.86", "Hf 1.15 1.01 2.15", "Hf 1.55 -2.03 -0.49", "Hf -1.08 -1.63 1.70", "O -2.58 1.69 -1.29", "O -1.91 -1.14 -0.12", "O 0.14 2.21 0.66", "O -1.45 -0.17 -3.01", "O 0.62 2.21 -2.18", "O 1.09 -0.69 -2.05"]}, "Bader_charges_and_volumes_in_HSE06": "C -1.59 e and 15.1 Å³; Sr +1.55 e and 13.9 Å³", "elastic_dipole_eV": {"HSE06": [36.9, 29.4, 20.4, 1.6, 0.8, 2.8], "DD-r²SCAN": [38.9, 30.3, 23.0, 1.6, 0.9, 2.8], "r²SCAN": [37.0, 29.1, 21.2, 1.4, 1.2, 2.6]}, "relaxation_volume_Å3": {"HSE06": 21.5, "DD-r²SCAN": 23.7, "r²SCAN": 23.0}, "relaxation_volume_with_the_Fermi_level_at_the_conduction_band_Å3": {"HSE06": 21.4, "DD-r²SCAN": 19.9, "r²SCAN": 20.4}, "slopes_of_the_formation_energy": {"meV_per_%_of_biaxial_strain": {"(0 0 1)": {"HSE06": -473, "DD-r²SCAN": -470, "r²SCAN": -455}}, "meV_per_%_of_strain_under_uniaxial_stress": {"[1 0 0]": {"HSE06": -227, "DD-r²SCAN": -246, "r²SCAN": -231}}}}], "levels": [{"transition": "(-1/-2)", "notes": ["These charges' lowest forms are different centres, on unlike sites, along unlike axes or with their parts exchanged. So this level and its shifts hold only if the defect can move from one to the other."], "above_the_valence_band_eV": {"HSE06": 3.68, "DD-r²SCAN": 4.21, "r²SCAN": 2.88}, "growth_of_its_distance_from_the_valence_band_meV_per_GPa": {"HSE06": 13, "DD-r²SCAN": -1, "r²SCAN": 2}, "growth_of_its_distance_from_the_conduction_band_meV_per_GPa": {"HSE06": -13, "DD-r²SCAN": 9, "r²SCAN": 4}}, {"transition": "(-2/-3)", "notes": ["These charges' lowest forms are different centres, on unlike sites, along unlike axes or with their parts exchanged. So this level and its shifts hold only if the defect can move from one to the other."], "above_the_valence_band_eV": {"HSE06": 3.97, "DD-r²SCAN": 4.34, "r²SCAN": 3.08}, "growth_of_its_distance_from_the_valence_band_meV_per_GPa": {"HSE06": 18, "DD-r²SCAN": 38, "r²SCAN": 31}, "growth_of_its_distance_from_the_conduction_band_meV_per_GPa": {"HSE06": -18, "DD-r²SCAN": -30, "r²SCAN": -26}}], "agreement_of_the_methods": "Each of the defect's volumes and slopes has 3 methods. Of the 16 that aren't close to zero, they differ on the sign of 2 (the shift of (-1/-2) from the valence band and the shift of (-1/-2) from the conduction band), and their range is a median 8% of the largest size. They differ on the order of the charges' volumes.", "series_in_HSE06": {"hydrostatic_pressure": {"volume_change_%": [-1.5, 0.0, 1.5], "pressure_GPa": [3.05, 0.0, -3.16], "band_gap_eV": [5.732, 5.718, 5.723], "charge_-1": {"change_in_formation_energy_meV": [328, 0, -314], "mean_distance_from_Sr_to_its_6_nearest_O_Å": [2.356, 2.371, 2.387], "mean_distance_from_C_to_its_1_nearest_O_Å": [1.457, 1.46, 1.463]}, "charge_-2": {"change_in_formation_energy_meV": [338, 0, -368], "mean_distance_from_Sr_to_its_4_nearest_O_Å": [2.354, 2.365, 2.376], "mean_distance_from_C_to_its_1_nearest_O_Å": [1.607, 1.567, 1.555]}, "charge_-3": {"change_in_formation_energy_meV": [439, 0, -417], "mean_distance_from_C_to_its_3_nearest_Hf_Å": [2.146, 2.157, 2.169], "mean_distance_from_Sr_to_its_6_nearest_O_Å": [2.359, 2.37, 2.385]}, "(-1/-2)_between_different_centres_above_the_valence_band_eV": [3.691, 3.681, 3.628], "(-2/-3)_between_different_centres_above_the_valence_band_eV": [4.067, 3.966, 3.917]}, "biaxial_strain_on_(0 0 1)": {"strain_%": [-2.0, -1.0, 0.0, 1.0, 2.0], "stress_GPa": [-8.91, -4.41, 0.0, 4.24, 8.28], "volume_change_per_unit_strain": 1.08, "band_gap_eV": [5.882, 5.782, 5.718, 5.67, 5.63], "rise_of_the_valence_top_beyond_its_mean_slope_meV": [-37, -8, 0, -7, -28], "charge_-1": {"change_in_formation_energy_meV": [824, 414, 0, -409, -812], "mean_distance_from_Sr_to_its_6_nearest_O_Å": [2.347, 2.357, 2.371, 2.385, 2.401], "mean_distance_from_C_to_its_1_nearest_O_Å": [1.46, 1.46, 1.46, 1.46, 1.459]}, "charge_-2": {"change_in_formation_energy_meV": [676, 332, 0, -331, -663], "mean_distance_from_Sr_to_its_4_nearest_O_Å": [2.336, 2.35, 2.365, 2.378, 2.393], "mean_distance_from_C_to_its_1_nearest_O_Å": [1.535, 1.549, 1.567, 1.598, 1.611]}, "charge_-3": {"change_in_formation_energy_meV": [980, 486, 0, -461, -897], "mean_distance_from_C_to_its_3_nearest_Hf_Å": [2.143, 2.15, 2.157, 2.166, 2.174], "mean_distance_from_Sr_to_its_6_nearest_O_Å": [2.344, 2.356, 2.37, 2.385, 2.401]}, "(-1/-2)_between_different_centres_above_the_valence_band_eV": [3.533, 3.599, 3.681, 3.759, 3.83], "(-2/-3)_between_different_centres_above_the_valence_band_eV": [4.27, 4.12, 3.966, 3.836, 3.732], "notes": ["At +2%, the two levels of the charge -2 are in reverse order, so these forms give it no stable range there, though another of its centres might."]}, "uniaxial_stress_along_[1 0 0]": {"strain_%": [-1.0, 0.0, 1.0], "stress_GPa": [-2.48, 0.0, 2.59], "volume_change_per_unit_strain": 0.49, "band_gap_eV": [5.737, 5.718, 5.7], "charge_-1": {"change_in_formation_energy_meV": [193, 0, -200], "mean_distance_from_Sr_to_its_6_nearest_O_Å": [2.365, 2.371, 2.378], "mean_distance_from_C_to_its_1_nearest_O_Å": [1.46, 1.46, 1.46]}, "charge_-2": {"change_in_formation_energy_meV": [93, 0, -120], "mean_distance_from_Sr_to_its_4_nearest_O_Å": [2.364, 2.365, 2.365], "mean_distance_from_C_to_its_1_nearest_O_Å": [1.597, 1.567, 1.555]}, "charge_-3": {"change_in_formation_energy_meV": [227, 0, -232], "mean_distance_from_C_to_its_3_nearest_Hf_Å": [2.155, 2.157, 2.16], "mean_distance_from_Sr_to_its_6_nearest_O_Å": [2.367, 2.37, 2.374]}, "(-1/-2)_between_different_centres_above_the_valence_band_eV": [3.581, 3.681, 3.762], "(-2/-3)_between_different_centres_above_the_valence_band_eV": [4.1, 3.966, 3.853]}}, "run_times": ["HSE06 relaxation and search for lower states of the perfect supercell, in the DFT code (144 atoms): 42 s on one H200.", "HSE06 relaxation and search for lower states, in the DFT code, 3 runs (144 atoms): 42 to 78 s each on one H100.", "HSE06 relaxations and searches for lower states under strain of the perfect supercell, in the DFT code, 2 runs (144 atoms): 76 to 92 s each on one H200.", "HSE06 relaxations and searches for lower states under strain of the perfect supercell, in the DFT code (144 atoms): 138 s on one H100.", "HSE06 relaxations and searches for lower states under strain, in the DFT code, 3 runs (144 atoms): 313 to 529 s each on one H100.", "DD-r²SCAN relaxation and search for lower states of the perfect supercell, in the DFT code (144 atoms): 56 s on one H200.", "DD-r²SCAN relaxation and search for lower states, in the DFT code, 3 runs (144 atoms): 56 to 79 s each on one H100.", "r²SCAN relaxation and search for lower states of the perfect supercell, in the DFT code (144 atoms): 178 s on 16 vCPUs (AMD EPYC).", "r²SCAN relaxation and search for lower states, in the DFT code, 3 runs (144 atoms): 334 to 397 s each on 16 vCPUs (AMD EPYC 9755)."]}